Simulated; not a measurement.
{"series": "Paramagnetic pairs with Zn on a site of Ga in wurtzite GaN, at the charge -1", "what_changes": "its partner (a small v is a vacancy)", "about": "These values are gathered from the members' own records, and the series may have further members that aren't given here. A pair of members is compared in the methods that have both. The methods disagree on it if two put it in opposite orders, each by more than any stated margin, and it's otherwise too close to tell if one is within that margin. Signs are counted likewise. A percentage is null where the mean size is within the margin. Agreement between methods doesn't show that they're right.", "quantities": [{"quantity": "the principal hyperfine coupling of ⁶⁹Ga, for the shell and along the axis where it's largest in HSE06, in MHz", "methods_and_checks": ["These are calculated by DFT in VASP, in HSE06, a dielectric-dependent PBE0, r²SCAN and PBEsol, all at HSE06's static structure, with no spin–orbit coupling. Even in the hybrids, a small isotropic part can be off by tens of per cent or more for that reason, as each record's tests on radicals show. Each cell has one k-point. For the same spin density a coupling goes as 1/S. Against measured couplings, HSE06's median error in size was 7% for nuclei other than transition-metal guests' own, which passed our check, and 39% for those, which missed it: d³ and d⁵ ions were too small, and the d⁷ and d⁸ ions of Co, Ni and Cu too large."], "members": [{"member": "Be_Ga, S = 1/2", "HSE06": -104.0, "DD-PBE0": -98.1, "r²SCAN": -100.0, "PBEsol": -73.9}, {"member": "Ca_Ga, S = 1/2", "HSE06": -99.2, "DD-PBE0": -93.5, "r²SCAN": -94.8, "PBEsol": -69.5}, {"member": "Cd_Ga, S = 1/2", "HSE06": -90.6, "DD-PBE0": -83.4, "r²SCAN": -83.1, "PBEsol": -58.8}, {"member": "F_i, S = 1/2", "HSE06": -106.0, "DD-PBE0": -101.0, "r²SCAN": -107.0, "PBEsol": -90.2}, {"member": "Fe_Ga, S = 5/2", "HSE06": 11.3, "DD-PBE0": 12.5, "r²SCAN": 13.4, "PBEsol": 16.9}, {"member": "Li_Ga, S = 1", "HSE06": -51.7, "DD-PBE0": -49.5, "r²SCAN": -52.9, "PBEsol": -43.3}, {"member": "Mg_Ga, S = 1/2", "HSE06": -93.8, "DD-PBE0": -86.9, "r²SCAN": -85.6, "PBEsol": -59.7}, {"member": "Mn_Ga, S = 2", "HSE06": 28.3, "DD-PBE0": 29.5, "r²SCAN": 33.9, "PBEsol": 35.6}, {"member": "Zn_Ga, S = 1/2", "HSE06": -89.3, "DD-PBE0": -81.9, "r²SCAN": -80.9, "PBEsol": -57.2}, {"member": "v_Ga, S = 3/2", "note": "another state is close", "HSE06": -38.0, "DD-PBE0": -36.3, "r²SCAN": -38.7, "PBEsol": -33.5}], "agreement": {"margin": 1.0, "all methods": {"on_each_member's_sign": {"agree": 10, "disagree": 0}, "on_each_pair's_order": {"agree": 44, "disagree": 0, "too_close_to_tell": 1}}, "DD-PBE0 against HSE06": {"on_each_member's_sign": {"agree": 10, "disagree": 0}, "on_each_pair's_order": {"agree": 45, "disagree": 0}, "mean_difference": 4.44, "mean_absolute_difference_as_percent_of_the_mean_size": 6.2, "mean_absolute_difference_in_changes_between_members_as_percent_of_their_mean_size": 5.5}, "r²SCAN against HSE06": {"on_each_member's_sign": {"agree": 10, "disagree": 0}, "on_each_pair's_order": {"agree": 45, "disagree": 0}, "mean_difference": 3.73, "mean_absolute_difference_as_percent_of_the_mean_size": 6.1, "mean_absolute_difference_in_changes_between_members_as_percent_of_their_mean_size": 8.3}, "PBEsol against HSE06": {"on_each_member's_sign": {"agree": 10, "disagree": 0}, "on_each_pair's_order": {"agree": 44, "disagree": 0, "too_close_to_tell": 1}, "mean_difference": 19.9, "mean_absolute_difference_as_percent_of_the_mean_size": 28.0, "mean_absolute_difference_in_changes_between_members_as_percent_of_their_mean_size": 26.7}}}, {"quantity": "the principal hyperfine coupling of ¹⁴N, for the shell and along the axis where it's largest in HSE06, in MHz", "methods_and_checks": ["These are calculated by DFT in VASP, in HSE06, a dielectric-dependent PBE0, r²SCAN and PBEsol, all at HSE06's static structure, with no spin–orbit coupling. Even in the hybrids, a small isotropic part can be off by tens of per cent or more for that reason, as each record's tests on radicals show. Each cell has one k-point. For the same spin density a coupling goes as 1/S. Against measured couplings, HSE06's median error in size was 7% for nuclei other than transition-metal guests' own, which passed our check, and 39% for those, which missed it: d³ and d⁵ ions were too small, and the d⁷ and d⁸ ions of Co, Ni and Cu too large."], "members": [{"member": "Be_Ga, S = 1/2", "HSE06": 85.8, "DD-PBE0": 80.1, "r²SCAN": 95.4, "PBEsol": 52.7}, {"member": "Ca_Ga, S = 1/2", "HSE06": 100.0, "DD-PBE0": 94.3, "r²SCAN": 112.0, "PBEsol": 64.1}, {"member": "Cd_Ga, S = 1/2", "HSE06": 78.8, "DD-PBE0": 71.9, "r²SCAN": 81.3, "PBEsol": 46.1}, {"member": "F_i, S = 1/2", "HSE06": 111.0, "DD-PBE0": 107.0, "r²SCAN": 136.0, "PBEsol": 92.4}, {"member": "Fe_Ga, S = 5/2", "HSE06": 7.12, "DD-PBE0": 6.97, "r²SCAN": 8.64, "PBEsol": 6.3}, {"member": "Li_Ga, S = 1", "HSE06": 49.1, "DD-PBE0": 45.8, "r²SCAN": 54.1, "PBEsol": 28.2}, {"member": "Mg_Ga, S = 1/2", "HSE06": 79.0, "DD-PBE0": 71.3, "r²SCAN": 75.8, "PBEsol": 42.7}, {"member": "Mn_Ga, S = 2", "HSE06": -5.77, "DD-PBE0": -4.79, "r²SCAN": -3.87, "PBEsol": -2.47}, {"member": "Zn_Ga, S = 1/2", "HSE06": 74.1, "DD-PBE0": 66.9, "r²SCAN": 72.5, "PBEsol": 41.6}, {"member": "v_Ga, S = 3/2", "note": "another state is close", "HSE06": 37.1, "DD-PBE0": 35.1, "r²SCAN": 43.3, "PBEsol": 27.2}], "agreement": {"margin": 1.0, "all methods": {"on_each_member's_sign": {"agree": 10, "disagree": 0}, "on_each_pair's_order": {"agree": 43, "disagree": 0, "too_close_to_tell": 2}}, "DD-PBE0 against HSE06": {"on_each_member's_sign": {"agree": 10, "disagree": 0}, "on_each_pair's_order": {"agree": 44, "disagree": 0, "too_close_to_tell": 1}, "mean_difference": -4.17, "mean_absolute_difference_as_percent_of_the_mean_size": 6.9, "mean_absolute_difference_in_changes_between_members_as_percent_of_their_mean_size": 7.9}, "r²SCAN against HSE06": {"on_each_member's_sign": {"agree": 10, "disagree": 0}, "on_each_pair's_order": {"agree": 44, "disagree": 0, "too_close_to_tell": 1}, "mean_difference": 5.89, "mean_absolute_difference_as_percent_of_the_mean_size": 10.9, "mean_absolute_difference_in_changes_between_members_as_percent_of_their_mean_size": 19.9}, "PBEsol against HSE06": {"on_each_member's_sign": {"agree": 10, "disagree": 0}, "on_each_pair's_order": {"agree": 43, "disagree": 0, "too_close_to_tell": 2}, "mean_difference": -21.7, "mean_absolute_difference_as_percent_of_the_mean_size": 35.7, "mean_absolute_difference_in_changes_between_members_as_percent_of_their_mean_size": 37.9}}}]}